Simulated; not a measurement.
{"formula": "Ca2TiO4", "space_group": "Pnma", "property": "effective masses", "method": {"name": "r²SCAN without spin–orbit coupling or phonons, as the bare bands' conductivity masses, averaged over each edge's carriers at 300 K", "program": "The DFT code and BoltzTraP2 26.3.1"}, "notes": ["A carrier's mass is the harmonic mean over directions.", "The distance to the next band is the least at one k-point, among the states within 0.1 eV of the edge.", "Coordinates of k are in the reciprocal axes of the conventional cell.", "The remaining notes are on the crystal's structure and ground state.", "In a wide-gap oxide of Ti, V, Nb, Ta, Mo or W, the gap in r²SCAN is typically 0 to 15% below the measured edge of absorption, by our tests."], "caution": "Some of these results are doubtful; see the notes after them.", "values": {"electron_mass_mₑ": 1.2, "electron_masses_by_direction_mₑ": {"along c": 1.2, "along a": 1.2, "along b": 1.2}, "electron_density_of_states_mass_mₑ": 1.1, "effective_density_of_conduction_states_at_300_K_per_cm3": 3e+19, "conduction_bottom_at": "Γ", "distance_to_the_next_conduction_band_eV": 0.2, "hole_mass_mₑ": 3.6, "hole_masses_by_direction_mₑ": {"along b": 1.7, "along c": 4.2, "along a": 35}, "hole_density_of_states_mass_mₑ": 6.1, "effective_density_of_valence_states_at_300_K_per_cm3": 3.8e+20, "valence_top_at": "zone-boundary point k = (0.5, 0, 0.5)", "distance_to_the_next_valence_band_eV": 0.0}, "structure": {"cell": {"a": 11.358, "b": 6.754, "c": 5.39}, "sites": [["Ca", "4a", 0, 0, 0], ["Ca", "4c", 0.2224, 0.25, 0.493], ["Ti", "4c", 0.4038, 0.25, 0.9352], ["O", "4c", 0.0478, 0.25, 0.7152], ["O", "4c", 0.4071, 0.25, 0.2756], ["O", "8d", 0.1633, 0.5397, 0.2803]], "relaxed_in": "r²SCAN", "starting_structure": "a guess, made by putting other elements into another crystal's structure, and relaxing or resizing it with learned potentials"}, "ground_state": {"method": "r²SCAN", "program": "dft", "energy_above_hull_meV_per_atom": 0, "magnetic_order": "none"}, "notes_on_the_results": {"notes": ["Two bands meet at the valence top."], "on_the_method": {"known_error": "We have no test on bands as narrow as its holes', whose masses depend strongly on the functional, and whose real carriers often hop as small polarons, while in our tests the electrons' masses of 12 semiconductors were 8% off HSE06's."}}, "run_times": {"this_property": ["r²SCAN single point with band energies, 6 runs (28 atoms, 24 k-points): from 9 s (bands at 30 k-points) to 82 s (bands at 320 k-points) on 16 vCPUs, summing to 4.0 min.", "BoltzTraP2, band interpolation and Boltzmann transport (28 atoms, 14 bands, 379 irreducible k-points): 12 s on 4 vCPUs (Intel Xeon).", "Together these used 65 vCPU-minutes."]}}